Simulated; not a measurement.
{"property": "segregation of a dopant, solute or vacancy to a planar fault", "host": "InP", "host_structure": "zinc-blende", "fault": "intrinsic stacking fault on (1 1 1)", "guest": "N on a site of P, neutral", "series": ["Guests on sites of P at the intrinsic stacking fault on (1 1 1) in zinc-blende InP"], "definition": "A segregation energy is that of the cell with the guest at a site, less that with it at the reference, 13.3 Å from the fault's middle. A negative one means that the fault binds the guest. The record is for this charge alone, which needn't be the stable one.", "method": "r²SCAN in VASP 6.6.1, with plane waves and PAW, in a fixed periodic cell of 192 sites, in which the faults lie 27 Å apart and the guest 14.6 Å from its images. The learned potential PET-MAD, which knows no charge, relaxed 20 starts, with the guest or its neighbours pushed off each site. r²SCAN relaxed every atom, from each ideal site, shaken and without symmetry. It took the PAW files P, In and N, and our own optimiser moved the atoms. Any Bader charges are critic2's, on VASP's grid, and any moments are within the PAW spheres. The plane waves had a cutoff of 500 eV, with Gaussian smearing of 0.01 eV, and energies are taken to zero width. The k-mesh was 2×2×1, shifted off Γ. Each final structure was run with and without spin, unless it had closed shells and a gap of over 0.4 eV, and the lower state kept. HSE06 and PBEsol repeated the main sites as single points on r²SCAN's structures, at 500 and 500 eV. The structures were scaled by 0.998 for PBEsol, which brings the pure host to that functional's own volume. HSE06 began from r²SCAN's spin, at the one k-point (¼, ¼, ¼) and with a coarser grid for the orbitals, and its energies add r²SCAN's change from those to its own mesh and grid. There is no spin–orbit coupling, and no vibration or temperature. Neighbours are listed out to 3.14 Å, or to 1.22 times the nearest one's distance if that is more. The clean fault's and the perfect crystal's values are from smaller cells, with their own meshes and cutoffs.", "known_errors": "No segregation energy has been checked against a measurement. Wider or longer cells moved ten guests' energies by 0.003 eV (3%) on average, and at most by 0.019. A search with about three times the starts, and harder shakes, changed one of 32 cases drawn at random by over 0.01 eV: an interstitial H, by 0.08. None of those guests had a lone pair. Any checks and tests that are quoted were made in another program, our DFT code, on like cells. On 33 cases in semiconductors, the two programs' segregation energies differed on average by 0.005 eV (2%) in r²SCAN and 0.004 (2%) in HSE06, and at most by 0.04 of 1.5 eV.", "segregation_energy_on_the_site_nearest_the_fault's_middle_eV": {"r2SCAN": 0.001, "HSE06": -0.007, "PBEsol": -0.001}, "agreement": "Every method is within 0.01 of zero.", "lowest_site_near_the_fault": {"height_ang": 3.01, "segregation_energy_eV": {"r2SCAN": -0.006, "HSE06": -0.013, "PBEsol": -0.009}}, "sites": [{"height_ang": -0.43, "segregation_energy_eV": {"r2SCAN": 0.001, "HSE06": -0.007, "PBEsol": -0.001}, "r2SCAN": {"without_the_guest": {"stacking": "hexagonal", "neighbours_ang": "3 In at 2.576, 1 In at 2.581"}, "neighbours_ang": "4 In at 2.266", "move_off_the_site_ang": 0.0, "bader_charge_e": -1.3, "gap_on_a_mesh_that_misses_the_band_edges_eV": 1.52}}, {"height_ang": 3.01, "segregation_energy_eV": {"r2SCAN": -0.006, "HSE06": -0.013, "PBEsol": -0.009}, "r2SCAN": {"without_the_guest": {"stacking": "hexagonal", "neighbours_ang": "3 In at 2.574, 1 In at 2.581"}, "neighbours_ang": "4 In at 2.266", "move_off_the_site_ang": 0.01, "bader_charge_e": -1.3, "gap_on_a_mesh_that_misses_the_band_edges_eV": 1.52}}, {"height_ang": -3.87, "segregation_energy_eV": {"r2SCAN": 0.007}, "r2SCAN": {"without_the_guest": {"stacking": "cubic", "neighbours_ang": "4 In at 2.576"}, "neighbours_ang": "3 In at 2.266, 1 In at 2.268", "move_off_the_site_ang": 0.01, "bader_charge_e": -1.3, "gap_on_a_mesh_that_misses_the_band_edges_eV": 1.47}}, {"height_ang": -10.74, "segregation_energy_eV": {"r2SCAN": 0.001}, "r2SCAN": {"without_the_guest": {"stacking": "cubic", "neighbours_ang": "4 In at 2.575"}, "neighbours_ang": "4 In at 2.265", "move_off_the_site_ang": 0.0, "bader_charge_e": -1.3, "gap_on_a_mesh_that_misses_the_band_edges_eV": 1.46}}, {"height_ang": 13.31, "role": "the reference", "stands_at_eV": 0.0, "r2SCAN": {"without_the_guest": {"stacking": "cubic", "neighbours_ang": "4 In at 2.575"}, "neighbours_ang": "4 In at 2.265", "move_off_the_site_ang": 0.0, "bader_charge_e": -1.3, "gap_on_a_mesh_that_misses_the_band_edges_eV": 1.47}}], "change_in_the_fault's_energy_for_each_percent_of_those_sites_mJ_per_m2": {"about": "It's an estimate for dilute guests spread at random, with no segregation. One part sums the energies on the 3 atomic planes of P nearest the fault, and is uncertain by about 0.2, from the reference alone. The other is from the fault's own stress, as each per cent changes the lattice by −0.159%, taken as alike along all axes.", "r2SCAN": -0.5, "its_parts": {"from_the_sites": 0.0, "from_the_lattice": -0.6}}, "relaxation_volume_at_the_reference_from_the_cell's_pressure_r2SCAN_ang3": -25.1, "clean_fault_r2SCAN": {"energy_mJ_per_m2": 17.8, "expansion_along_the_normal_ang": 0.016, "volume_for_each_site_ang3": 26.3}, "perfect_crystal_r2SCAN": {"space_group": "F-43m (216)", "unstrained_cell_to_which_the_indices_refer": {"a_ang": 5.946, "b_ang": 5.946, "c_ang": 5.946, "alpha": 90.0, "beta": 90.0, "gamma": 90.0}, "bulk_modulus_at_fixed_shape_and_sites_GPa": 70, "unstrained_gap_on_its_own_denser_mesh_eV": 0.94}, "structures_r2SCAN": {"about": "The atoms are those nearest the guest, in Å from it, with z along the fault's normal.", "cell_ang": [[12.614, -7.283, 0.0], [0.0, 14.566, 0.0], [0.0, 0.0, 27.482]], "at_a_height_of_-0.43_ang": ["N 0.000 0.000 0.000", "In 1.851 1.069 0.753", "In -1.852 1.068 0.753", "In -0.001 -0.001 -2.267", "In 0.000 -2.139 0.753", "P 2.053 1.185 -3.357", "P -2.053 1.184 3.358", "P 2.053 1.184 3.358", "P -0.001 -2.373 -3.356", "P 0.000 -2.371 3.358", "P -2.056 1.185 -3.357", "P 2.052 3.564 -0.001", "P 4.112 -0.005 -0.001", "P -4.113 -0.005 -0.001", "P -2.054 3.564 -0.001", "P -2.061 -3.560 -0.001", "P 2.060 -3.561 -0.001", "In 0.000 -0.001 4.346"], "at_the_reference": ["N 0.000 0.000 0.000", "In -0.001 0.000 -2.263", "In -1.852 -1.068 0.752", "In 0.000 2.138 0.753", "In 1.851 -1.069 0.753", "P -2.055 -1.186 3.348", "P 2.051 1.184 -3.350", "P 2.055 -1.186 3.349", "P -0.001 -2.370 -3.350", "P -2.053 1.184 -3.351", "P 0.000 2.374 3.348", "P 2.056 3.564 0.004", "P 4.114 0.000 0.004", "P 2.056 -3.564 0.004", "P -2.058 -3.563 0.004", "P -4.115 0.000 0.004", "P -2.059 3.563 0.004"]}, "run_times": ["r²SCAN relaxation of the perfect crystal, in VASP (2 atoms): 128 s on 16 vCPUs (AMD EPYC).", "r²SCAN relaxation of a fault, with single points of it and of the perfect crystal, in VASP (16 atoms): 157 s on 32 vCPUs (AMD EPYC).", "a search of a guest's sites and forms on the learned potential PET-MAD (192 atoms): 57 s on 16 vCPUs (Intel Xeon).", "r²SCAN runs of the wide cell without a guest, in VASP, 2 runs (192 atoms): 1,251 to 2,124 s each on 32 vCPUs (AMD EPYC).", "r²SCAN relaxation and single point of a guest at one site, in VASP, 5 runs (192 atoms): 3,908 to 5,008 s each on 32 vCPUs (AMD EPYC, Intel Xeon).", "HSE06 single points on r²SCAN's structures, in VASP, 3 runs (192 atoms): 3,955 to 6,373 s each on 32 vCPUs (AMD EPYC).", "PBEsol search for the perfect crystal's volume, in VASP (2 atoms): 20 s on 16 vCPUs (AMD EPYC).", "PBEsol single points on r²SCAN's structures, in VASP, 3 runs (192 atoms): 449 to 727 s each on 32 vCPUs (AMD EPYC, Intel Xeon)."]}